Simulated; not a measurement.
{"formula": "Ta5V5Ga6", "space_group": "Pm", "property": "magnetic ground state among collinear orders", "method": {"name": "r²SCAN", "program": "dft", "known_error": "On metals of V to Ni other than oxides and halides in our tests, it told rightly whether a magnet has a net moment or is an antiferromagnet in 82 of 96, made strong magnets' net moments 14% too large on average, and gave moments to 13 of 22 that have no magnetic order. Its competing phases and elements may have used any of our builds. Put on one zero, their energies agreed within 0.13 meV per atom in nine of ten, but about one magnetic run in fifty ended in another state."}, "notes": ["The moments are spins alone, and a site's is that within a sphere whose radius is about 0.4 of its atom's shortest bond.", "A label such as Ta5 counts that element's sites, in the structure's order.", "The values with spin–orbit coupling rest on a further run, with no atom moved and the spins started along c. All the others leave it out.", "Plain r²SCAN's moments in the antiferromagnetic metals that we tested were about right where the measured ones are large, but 1 to 2 μB too high where those are about 2 μB or less. Plain r²SCAN also gives moments, small or large, to many metals that have no magnetic order."], "caution": "Some of these results are doubtful; see the notes after them.", "values": {"magnetic_order": "antiferromagnetic", "kind_of_order_is_decided_in_this_method": true, "net_moment_μB_per_formula_unit": 0.0, "site_moments_μB": {"Ta5": [0.03, -0.03], "V1": [1.21, -1.21], "V3": [0.25, -0.25], "V2": [0.3, -0.3]}, "with_spin_orbit": {"sizes_of_spin_moments_μB": {"V": {"from": 0.26, "to": 1.22}}}, "without_it_on_the_same_k_points": {"sizes_of_spin_moments_μB": {"V": {"from": 0.27, "to": 1.22}}}, "list_of_orders_from_another_structure_or_filling": [{"order": "the ground state's order (spins opposed in all of the V–V pairs at 4.98 Å and half at 7.44 Å)", "energy_meV_per_magnetic_atom": -23}, {"order": "spins opposed in all of the V–V pairs at 4.98 Å and all at 7.44 Å", "energy_meV_per_magnetic_atom": -18.3}, {"order": "spins opposed in all of the V–V pairs at 4.98 Å and none at 7.44 Å", "energy_meV_per_magnetic_atom": -13.1}, {"order": "spins opposed in none of the V–V pairs at 4.98 Å and all at 7.44 Å", "energy_meV_per_magnetic_atom": -8.5}, {"order": "parallel spins", "energy_meV_per_magnetic_atom": 0}]}, "structure": {"cell": {"a": 7.323, "b": 4.978, "c": 7.596, "beta": 118.59}, "sites": [["Ta", "1a", 0, 0, 0], ["Ta", "1a", 0.2115, 0, 0.7573], ["Ta", "1a", 0.4568, 0, 0.2455], ["Ta", "1b", 0.1973, 0.5, 0.2493], ["Ta", "1b", 0.4059, 0.5, 0.0005], ["V", "1b", 0.9462, 0.5, 0.7517], ["V", "2c", 0.5335, 0.2499, 0.6671], ["V", "2c", 0.8675, 0.2493, 0.3276], ["Ga", "1a", 0.2044, 0, 0.4027], ["Ga", "1a", 0.6203, 0, 0.9988], ["Ga", "1a", 0.8042, 0, 0.5991], ["Ga", "1b", 0.1933, 0.5, 0.6001], ["Ga", "1b", 0.6088, 0.5, 0.408], ["Ga", "1b", 0.7907, 0.5, 0.995]], "relaxed_in": "r²SCAN", "starting_structure": "a guess, made by putting other elements into another crystal's structure, and relaxing or resizing it with learned potentials"}, "ground_state": {"method": "r²SCAN", "program": "dft", "energy_above_hull_meV_per_atom": 15}, "notes_on_the_results": {"notes": ["By their coarse meshes of k-points, the list's energies can be several meV off.", "The runs in the list of orders had another structure, spin state or filling of the orbitals than the ground state, so their energies don't measure the coupling of its spins.", "The crystal's relaxation began in space group Amm2 with 16 atoms in the primitive cell, and didn't keep that symmetry.", "Spins are opposed in all of the V1–V1 pairs at 4.98 Å. The spins form alternating (110) layers, 3.9 Å apart.", "This is the lowest state found from seven collinear starts. The list's distances and energies, per magnetic atom, are from rougher runs with fewer k-points, on the structure to which parallel spins first relaxed. With the two compared states relaxed and with the full k-points, this state lies 29 meV per magnetic atom below parallel spins. The list leaves out further states, from +2.5 up. The atoms that count as magnetic here are 1/5 of the V.", "Parallel spins gain 112 meV per magnetic atom by a distortion that changes the crystal's symmetry, to which an opposed order led, and the comparison allows for that."]}}